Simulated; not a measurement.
{"material": "Pm-3m NbIr₃(100) on I4/mmm Ba₂SnO₄(001)", "family": "metals on semiconductors and insulators", "design": {"substrate": "Ba2SnO4", "film": "NbIr3", "fit": 1}, "method": "One abrupt interface between two stoichiometric slabs in vacuum, at 0 K, with the film strained to the substrate. Indices are on the axes of each space group's standard setting. Each crystal was relaxed beforehand in r²SCAN+rVV10 in VASP. The learned potential PET-MAD ranked its faces and endings, and with D3 chose the arrangement, and but for magnetic metals and some other magnets set the film's thinning and inner displacements and each slab's far face, which DFT holds as they are. r²SCAN+rVV10 in our DFT code (PAW, 480 eV, dipole correction) relaxed up to 6 Å on each side of the interface, and the same atoms of each slab alone, for up to three pairs of endings. The values are those of the pair with the highest work of separation less the cost of its two cuts, which is the potential's less what the bare slabs gain in DFT. Band edges are those of the unstrained bulk crystals in HSE06, plus any spin–orbit shift from r²SCAN in VASP, lined up by the atoms' potentials in each slab's middle, and followed to the interface along any field there.", "check_against_measurements": {"summary": "The barriers were compared with published measurements on 249 pairs, whatever face was measured and with a pair's two barriers related by its measured gap, and were 0.45 eV off for electrons and 0.53 for holes (root mean square), with the largest misses on wide gaps. Their differences between two substrates under one metal beat predicting none, though for electrons only narrowly without the gaps of over 5 eV, but those between two metals on one substrate didn't: they were 0.44 eV off against 0.38, though 70% of those measured at 0.2 eV or more had the right sign. The works were compared with those of 62 pairs, mostly from liquid drops on ceramics or glass and then raised by 28% (the median by which the solid metals' calculated surface energies exceed their liquids' measured surface tensions), and were 0.76 J/m² too high on average, most of all on nitrides, SiC and diamond, and their differences were worse than predicting none (1.04 against 0.54 J/m²). The dipole is unchecked. Where two metals' barriers were calculated to differ by 0.65 eV or more, the measured difference was typically a third of that, so a ranking of metals is the calculation's, and may not hold in real contacts. The 25 electron barriers that were calculated at 0.6 eV or less, with 1.5 eV or more for holes, were 0.5 eV too low on average. About a fifth of the library was added after this comparison: most of its magnets, ordered alloys and semimetals, every crystal of over 24 atoms, and those with Pr, Nd or a noble gas. Eleven electron barriers with those metals, seven of them Cr's, were then 0.77 eV off, or 0.43 without Cr on BN, which was 2.2 eV too low. Three more were stopped unfinished.", "properties": {"electron barrier": {"bar": "missed, with an error in a change of substrate of 0.63 eV, against a bar of 0.40 and 1.31 for predicting no change", "least_change_taken_as_resolved": "0.65 eV"}, "hole barrier": {"bar": "missed, with an error in a change of substrate of 0.80 eV, against a bar of 0.40 and 1.71 for predicting no change", "least_change_taken_as_resolved": "0.8 eV"}}, "failed": {"a barrier's change between two metals on one substrate": "an error of 0.44 eV, against a bar of 0.40 and 0.38 for predicting no change", "work of separation": "an error in a change of 1.04 J/m², against a bar of 0.45 and 0.54 for predicting no change"}}, "known_limit": "Against measurements of liquid metals on crystals with a gap, this method's works of separation did worse than predicting no change. They are those of ideal, clean faces, and can be many times the measured ones, above all on diamond, SiC and nitrides. Our DFT code often warns that a k-mesh, which is shifted off Γ, lacks the crystal's symmetry. For 107 bulk crystals with that warning, the HSE06 gaps were within 0.1 eV of VASP's. Its effect on the slabs is untested.", "warnings": ["Nothing tests how far the two crystals would react in time, or whether this interface could be grown. Other faces, endings or oxygen contents can give very different values."], "caution": "Some of these results are doubtful; see the notes after them.", "substrate": {"formula": "Ba2SnO4", "space_group": "I4/mmm", "lattice_lengths_A": [4.144, 4.144, 13.277], "face": "(001)", "cells_in_the_ending": 1, "outer_planes_before_relaxing": "BaO, SnO₂ at 2.1 Å", "on_the_relaxed_bare_face": "each element's outermost atom lies at a depth of 0.0 Å for O, 0.1 Å for Ba and 2.0 Å for Sn", "hse06_gap_eV": 4.42, "r2scan_rvv10_gap_without_spin_orbit_coupling_eV": 3.47, "spin_orbit_coupling_included": true, "bare_ionisation_energy_eV": 4.86, "bare_electron_affinity_eV": 0.44}, "film": {"formula": "NbIr3", "space_group": "Pm-3m", "lattice_lengths_A": [3.888, 3.888, 3.888], "face": "(100)", "cells_in_the_ending": 1, "outer_planes_before_relaxing": "NbIr, Ir₂ at 1.9 Å", "on_the_relaxed_bare_face": "each element's outermost atom lies at a depth of 0.0 Å for Nb and 0.2 Å for Ir", "note": "The lattice lengths are the unstrained crystal's, and the bare levels the strained film's.", "bare_work_function_eV": 5.01}, "fit": "5 cells of NbIr₃(100) on 4 of Ba₂SnO₄(001), with [02-1] along [010], in 68.7 Å² and 144 atoms; the film is strained by −4.7% and −4.7% in the plane and +3.3% along its normal", "values": {"electron_barrier_eV": 0.29, "hole_barrier_eV": 4.13, "work_of_separation_J_per_m2": 1.32, "shortest_distance_across_A": 1.99, "interface_dipole_eV": 4.28}, "standard_errors": {}, "definitions": {"electron_barrier_eV": "The substrate's conduction edge less the Fermi level.", "hole_barrier_eV": "The Fermi level less the substrate's valence edge.", "work_of_separation_J_per_m2": "The energy to part the interface into two relaxed slabs, with the film still strained.", "shortest_distance_across_A": "The shortest distance between an atom of the substrate and one of the film.", "interface_dipole_eV": "How far joining raises the film's levels against the substrate's, from where a common vacuum level puts them."}, "search": ["the learned potential PET-MAD, with D3's dispersion, relaxed 32 placings of 2 pairs of endings, and has a work of separation of 1.73 J/m² for this one", "Ba₂SnO₄ ends, before relaxing and in one cell of its face, in BaO, SnO₂ at 2.1 Å", "NbIr₃ ends, before relaxing and in one cell of its face, in NbIr, Ir₂ at 1.9 Å"], "other_endings": ["in the same DFT with NbIr₃ ending in Ir₂, NbIr at 1.9 Å, which ranks 0.26 J/m² behind: electron barrier 1.38 eV, hole barrier 3.04 eV, dipole +3.23 eV and work of separation 1.07 J/m², with a bare work function of 5.05 eV for NbIr₃ and Ir–O nearest across (its joined cell's furthest atom, of Ir, moved 0.82 Å)"], "bonding": "shortest distance across 1.99 Å (Nb–O, the film's atom first); contacts within 1.17 times their covalent radii and 0.7 Å of both atoms' shortest: Nb–O 4.4 per nm² at 1.99–2.04 Å, Nb–Ba 2.9 per nm² at 3.15–3.63 Å, Ir–Ba 7.3 per nm² at 3.24–3.49 Å", "structure": {"cell_A": [[8.288, 0.0, 0.0], [0.0, 8.288, 0.0], [0.0, 0.0, 44.8]], "symbols": "O Ba Sn O O Ba O O Ba Sn O O Ba O O Ba Sn O O Ba O O Ba Sn O O Ba O O Ba Sn O O Ba O O Ba Sn O O Ba O O Ba Sn O O Ba O O Ba Sn O O Ba O O Ba Sn O O Ba O O Ba Sn O O Ba O O Ba Sn O O Ba O O Ba Sn O O Ba O Ir Ir Nb Ir Ir Ir Nb Ir Ir Ir Nb Ir Ir Ir Nb Ir Ir Ir Nb Ir Ir Ir Nb Ir Ir Ir Nb Ir Ir Ir Nb Ir Ir Ir Nb Ir Ir Ir Nb Ir Ir Ir Nb Ir Ir Ir Nb Ir Ir Ir Nb Ir Ir Ir Nb Ir Ir Ir Nb Ir", "substrate_atoms": 84, "positions_from_the_learned_potential_A": [[8.28, 0.0, 7.2], [2.07, 2.07, 7.3], [8.28, 0.0, 9.24], [2.07, 0.0, 9.24], [8.29, 2.07, 9.24], [2.07, 2.07, 11.18], [8.29, 0.0, 11.31], [2.07, 2.07, 13.8], [0.0, 0.0, 13.93], [2.07, 2.07, 15.88], [0.0, 2.07, 15.88], [2.07, 0.0, 15.88], [4.14, 4.14, 17.82], [2.07, 2.07, 17.95], [0.05, 8.24, 20.44], [2.07, 2.08, 20.53], [0.03, 0.01, 22.45], [2.05, 8.25, 22.6], [0.02, 2.09, 22.53], [2.15, 2.03, 24.47], [4.2, 3.85, 24.8], [8.28, 4.15, 7.2], [2.07, 6.22, 7.3], [8.28, 4.14, 9.24], [2.07, 4.14, 9.24], [8.29, 6.22, 9.24], [2.07, 6.22, 11.18], [8.29, 4.15, 11.31], [2.07, 6.22, 13.8], [0.0, 4.14, 13.93], [2.07, 6.22, 15.88], [0.0, 6.22, 15.88], [2.07, 4.14, 15.88], [4.14, 8.29, 17.82], [2.07, 6.22, 17.95], [0.04, 4.23, 20.54], [2.08, 6.2, 20.54], [8.28, 4.18, 22.58], [2.06, 4.18, 22.75], [0.03, 6.26, 22.8], [2.14, 6.33, 24.61], [4.24, 8.29, 24.53], [4.14, 0.0, 7.2], [6.22, 2.07, 7.3], [4.14, 0.0, 9.24], [6.21, 0.0, 9.24], [4.14, 2.07, 9.24], [6.21, 2.07, 11.18], [4.14, 0.0, 11.31], [6.22, 2.07, 13.8], [4.14, 0.0, 13.93], [6.22, 2.07, 15.88], [4.14, 2.07, 15.88], [6.22, 0.0, 15.88], [8.29, 4.14, 17.82], [6.22, 2.07, 17.95], [4.15, 8.21, 20.49], [6.22, 2.08, 20.52], [4.16, 8.26, 22.52], [6.28, 8.25, 22.5], [4.13, 2.08, 22.43], [6.2, 1.97, 24.36], [8.04, 4.14, 24.78], [4.14, 4.15, 7.2], [6.22, 6.22, 7.3], [4.14, 4.14, 9.24], [6.21, 4.14, 9.24], [4.14, 6.22, 9.24], [6.21, 6.22, 11.18], [4.14, 4.15, 11.31], [6.22, 6.22, 13.8], [4.14, 4.14, 13.93], [6.22, 6.22, 15.88], [4.14, 6.22, 15.88], [6.22, 4.14, 15.88], [8.29, 8.29, 17.82], [6.22, 6.22, 17.95], [4.08, 4.17, 20.47], [6.21, 6.2, 20.54], [4.13, 4.12, 22.5], [6.2, 4.16, 22.55], [4.12, 6.15, 22.64], [6.12, 6.27, 24.56], [0.09, 0.38, 24.95], [4.68, 1.28, 37.6], [2.19, 2.11, 37.6], [3.85, 2.93, 35.7], [3.02, 0.45, 35.65], [4.68, 1.28, 33.65], [2.19, 2.11, 33.65], [3.86, 2.94, 31.67], [3.02, 0.42, 31.66], [4.66, 1.33, 29.61], [2.19, 2.1, 29.79], [4.18, 3.51, 26.74], [2.75, 0.74, 27.66], [6.34, 6.25, 37.6], [3.85, 7.08, 37.6], [5.5, 7.91, 35.7], [4.68, 5.42, 35.65], [6.34, 6.25, 33.65], [3.85, 7.08, 33.65], [5.52, 7.93, 31.63], [4.66, 5.44, 31.67], [6.33, 6.24, 29.79], [3.84, 7.15, 29.58], [5.26, 8.18, 27.54], [4.94, 5.55, 27.72], [1.36, 7.91, 37.6], [7.16, 0.45, 37.6], [0.53, 1.28, 35.7], [7.99, 7.08, 35.65], [1.36, 7.91, 33.65], [7.16, 0.45, 33.65], [0.52, 1.29, 31.65], [8.01, 7.08, 31.64], [1.28, 7.9, 29.6], [7.11, 0.43, 29.52], [0.18, 0.64, 26.87], [7.67, 6.69, 27.61], [3.02, 4.59, 37.6], [0.53, 5.42, 37.6], [2.19, 6.25, 35.7], [1.36, 3.76, 35.65], [3.02, 4.59, 33.65], [0.53, 5.42, 33.65], [2.17, 6.24, 31.58], [1.37, 3.77, 31.66], [3.09, 4.6, 29.61], [0.54, 5.33, 29.59], [2.19, 6.23, 27.77], [1.71, 3.4, 27.63], [7.99, 2.93, 37.6], [5.51, 3.76, 37.6], [7.16, 4.59, 35.7], [6.33, 2.11, 35.65], [7.99, 2.94, 33.65], [5.51, 3.76, 33.65], [7.16, 4.57, 31.64], [6.34, 2.09, 31.64], [8.01, 2.89, 29.64], [5.53, 3.78, 29.7], [7.86, 4.19, 26.72], [6.36, 2.26, 27.61]], "relaxed_positions_A": [[8.28, 0.0, 7.2], [2.07, 2.07, 7.3], [8.28, 0.0, 9.24], [2.07, 0.0, 9.24], [8.29, 2.07, 9.24], [2.07, 2.07, 11.18], [8.29, 0.0, 11.31], [2.07, 2.07, 13.8], [0.0, 0.0, 13.93], [2.07, 2.07, 15.88], [0.0, 2.07, 15.88], [2.07, 0.0, 15.88], [4.14, 4.14, 17.82], [2.07, 2.07, 17.95], [0.03, 8.26, 20.44], [2.05, 2.09, 20.58], [0.02, 0.01, 22.51], [2.06, 8.26, 22.5], [0.02, 2.09, 22.49], [2.17, 2.01, 24.48], [4.21, 3.88, 24.68], [8.28, 4.15, 7.2], [2.07, 6.22, 7.3], [8.28, 4.14, 9.24], [2.07, 4.14, 9.24], [8.29, 6.22, 9.24], [2.07, 6.22, 11.18], [8.29, 4.15, 11.31], [2.07, 6.22, 13.8], [0.0, 4.14, 13.93], [2.07, 6.22, 15.88], [0.0, 6.22, 15.88], [2.07, 4.14, 15.88], [4.14, 8.29, 17.82], [2.07, 6.22, 17.95], [0.03, 4.22, 20.51], [2.06, 6.19, 20.59], [8.27, 4.18, 22.59], [2.06, 4.16, 22.67], [0.02, 6.25, 22.71], [2.16, 6.34, 24.6], [4.2, 8.29, 24.44], [4.14, 0.0, 7.2], [6.22, 2.07, 7.3], [4.14, 0.0, 9.24], [6.21, 0.0, 9.24], [4.14, 2.07, 9.24], [6.21, 2.07, 11.18], [4.14, 0.0, 11.31], [6.22, 2.07, 13.8], [4.14, 0.0, 13.93], [6.22, 2.07, 15.88], [4.14, 2.07, 15.88], [6.22, 0.0, 15.88], [8.29, 4.14, 17.82], [6.22, 2.07, 17.95], [4.15, 8.22, 20.43], [6.23, 2.08, 20.57], [4.15, 8.26, 22.46], [6.27, 8.25, 22.45], [4.13, 2.07, 22.37], [6.18, 1.96, 24.34], [8.05, 4.13, 24.7], [4.14, 4.15, 7.2], [6.22, 6.22, 7.3], [4.14, 4.14, 9.24], [6.21, 4.14, 9.24], [4.14, 6.22, 9.24], [6.21, 6.22, 11.18], [4.14, 4.15, 11.31], [6.22, 6.22, 13.8], [4.14, 4.14, 13.93], [6.22, 6.22, 15.88], [4.14, 6.22, 15.88], [6.22, 4.14, 15.88], [8.29, 8.29, 17.82], [6.22, 6.22, 17.95], [4.09, 4.16, 20.44], [6.23, 6.2, 20.59], [4.13, 4.12, 22.51], [6.2, 4.15, 22.49], [4.12, 6.15, 22.55], [6.11, 6.28, 24.59], [0.1, 0.32, 24.77], [4.68, 1.28, 37.64], [2.19, 2.11, 37.64], [3.85, 2.94, 35.74], [3.02, 0.46, 35.69], [4.68, 1.29, 33.69], [2.19, 2.11, 33.68], [3.86, 2.95, 31.65], [3.02, 0.43, 31.68], [4.68, 1.32, 29.64], [2.2, 2.12, 29.79], [4.18, 3.52, 26.68], [2.73, 0.73, 27.65], [6.34, 6.26, 37.64], [3.85, 7.09, 37.64], [5.5, 7.91, 35.74], [4.68, 5.43, 35.69], [6.33, 6.26, 33.69], [3.85, 7.09, 33.68], [5.52, 7.93, 31.62], [4.66, 5.45, 31.7], [6.33, 6.26, 29.78], [3.82, 7.15, 29.56], [5.29, 8.16, 27.58], [4.92, 5.52, 27.72], [1.36, 7.91, 37.64], [7.16, 0.46, 37.64], [0.53, 1.28, 35.74], [7.99, 7.09, 35.69], [1.36, 7.92, 33.69], [7.16, 0.46, 33.68], [0.53, 1.3, 31.64], [8.0, 7.1, 31.66], [1.28, 7.9, 29.58], [7.15, 0.47, 29.49], [0.17, 0.58, 26.8], [7.68, 6.68, 27.58], [3.02, 4.6, 37.64], [0.53, 5.43, 37.64], [2.19, 6.26, 35.74], [1.36, 3.77, 35.69], [3.02, 4.6, 33.69], [0.53, 5.43, 33.68], [2.16, 6.25, 31.58], [1.36, 3.78, 31.69], [3.08, 4.61, 29.62], [0.53, 5.34, 29.58], [2.2, 6.23, 27.74], [1.74, 3.42, 27.63], [7.99, 2.94, 37.64], [5.51, 3.77, 37.64], [7.16, 4.6, 35.74], [6.33, 2.11, 35.69], [7.99, 2.94, 33.69], [5.51, 3.77, 33.68], [7.15, 4.58, 31.64], [6.34, 2.1, 31.68], [7.99, 2.93, 29.64], [5.52, 3.78, 29.7], [7.92, 4.18, 26.68], [6.37, 2.26, 27.57]], "largest_force_eV_per_A": 0.03}, "notes_on_the_results": {"warnings": ["The slab of Ba₂SnO₄ carries a field, by which its levels are put 0.15 eV lower at the interface than in its middle. The values are less sure for that.", "The joined cell has rearranged, moving an atom of Nb in NbIr₃ by 1.3 Å, and another search could end elsewhere."]}, "run_times": ["structure search with the learned potential PET-MAD and D3 (144 atoms): 329 s on 16 vCPUs (AMD EPYC).", "r²SCAN+rVV10 potentials and edges of a bulk crystal in our DFT code (7 atoms): 5 s on 16 vCPUs (AMD EPYC).", "HSE06 band edges of a bulk crystal in our DFT code (7 atoms): 8 s on 16 vCPUs (Intel Xeon).", "r²SCAN+rVV10 relaxation of a slab in our DFT code (144 atoms): 1,447 s on 16 vCPUs (Intel Xeon).", "r²SCAN+rVV10 single point of a slab in our DFT code, 5 runs (60 to 144 atoms): 25 to 375 s each on 16 vCPUs (AMD EPYC, Intel Xeon).", "r²SCAN+rVV10 relaxation of a slab in our DFT code, 4 runs (60 to 144 atoms): 43 to 652 s each on 16 vCPUs (AMD EPYC, Intel Xeon)."]}